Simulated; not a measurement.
{"series": "Thermal ALD from Ni(tmeda)Cl2 and SiH4 and then H2", "what_changes": "the film or its face", "about": "These values are gathered from the members' own records, and the series may have further members that aren't given here. A pair of members is compared in the methods that have both. The methods disagree on it if two put it in opposite orders, each by more than any stated margin, and it's otherwise too close to tell if one is within that margin. Signs are counted likewise. A percentage is null where the mean size is within the margin. Agreement between methods doesn't show that they're right.", "quantities": [{"quantity": "the lowest temperature at which the film grows, limited or not, in K", "methods_and_checks": ["Our own mean-field simulations of thermal ALD on one face of the film, every 25 °C from 50 to 650 °C, with rate constants from plane-wave DFT: rev-vdW-DF2's structures and vibrations, and each functional's single points. Doses are 10 Pa of the precursor for 2 s and 100 Pa of each co-reactant for 10 s. optB88-vdW is close kin to rev-vdW-DF2, and RPBE has no dispersion, which can give a molecule a false barrier to landing. The model has only the film's own surface and buries free carbon only where a quantity says so, so it can miss the decomposition that ends a real window. It assumes that by-products never return, so that an uphill cycle can run, that a dose of Si or B limits itself, and that just one layer of a compound film can react in a cycle, and mixes freely. It also assumes that H and a co-reactant's own species don't crowd the precursor's, though in DFT's layers they do. Many windows rest on that, so a note gives rev-vdW-DF2's value with shared crowding where it differs. Each cycle has its own list of steps, whose choice can change a carbon-bearing precursor's growth hundreds of times, and decide whether there is any. A full layer can jam, since a step's products need their whole size in it, which can give a false lack of growth. Growth can be very sensitive to those sizes: making one residue 7% smaller cut one cycle's a hundredfold, and giving fragments that differ only in H their own sizes, in place of one, moved some onsets by over 200 K, in several functionals alike. Growth counts as the film's where it's near its composition, the precursor doesn't go on depositing with its residues, and no one foreign solid stays favoured, with over one atom a nm² of its foreign elements on the face, through all the doses (in unlimited growth, the precursor's) of the last cycle, or of most of the last ones where they swing. One usually is after some dose, so a real film may be impure. Growth doesn't count as self-limited where a longer dose of the precursor, or of a co-reactant with Al or Zn, was found to raise the deposit steeply, to several layers. All four functionals put every checked deposition from a halide, a carbonyl or RuO4 too far uphill, by about half of its enthalpy's mean size, so a lack of growth, or etching, may be false even where they agree. This model missed our pass mark against published processes (70% of each outcome right, and temperatures within 50 K, better than guessing their median and 75% in order). So did an earlier version, whose cases guided its changes. It ran at its own doses, on flat faces, and is fitted to no case, but wasn't built blind to any. Growth counted, self-limited or not, at any temperature that the paper tried, unless one foreign solid stayed favoured. The figures are rev-vdW-DF2's. Its new cases are too few for a pass. Of 6 processes that grew the metal, it grew it in 3, but all of those are just old cases with one more dose. In 6 that grew an oxide or a nitride, it grew no metal, but nothing else either. For 7 precursors, its temperatures of decomposition were a mean 219 K from the published ones (42% of the absolute temperature; +162 K with its sign), or 120 K (23%; +40 K) if their carbon can become graphite, against 85 K for guessing their median. Many of the published ones are only upper bounds, and one is disputed. On the old cases, which are no test of the changes, it grew the metal in 19 of the 24 that did (RPBE in 4, and rev-vdW-DF2 in 2 if every adsorbate crowds every other), and wrongly in 3 of the 11 that didn't. It was off by 78 K (16%; +58 K) in 18 lowest reported temperatures of growth, against 47 K for guessing, and by 267 K (50%; +255 K) in 8 of decomposition, or 126 K (24%; +37 K) with graphite, against 86 K. Temperatures outside 50 to 650 °C count as those ends, and without graphite 9 of the 15 precursors didn't decompose below 650 °C. Most of the processes that grew the metal burn the ligands of Ru, Rh or Ir, and none confirms the model's growth from a chloride, or of a silicide or an aluminide. The model also missed our pass mark on published processes for Co, Cu, Ni, Pt, W and four nitrides, with no silicide or aluminide among them. They were listed beforehand, but the model was then changed after runs on closely related cycles, and a few weren't calculated. In rev-vdW-DF2 it grew the metal in 13 of 15 that did (7 if every adsorbate crowds every other, and 4 in RPBE), though two of those were only a Cu precursor's own decomposition. The count stayed at 13 until more of nitrogen's steps were added, which made it 14, but that came after these results had been seen, so the gain is no test. It grew the metal in just 2 of 12 more that had been set aside as poorer tests. It grew a conducting nitride in 2 of 10 that did, and only from 450 °C. Of 28 that gave an oxide, another nitride or nothing, it wrongly grew the conductor in 11 (4 with that crowding), and nothing in 14. With O₂ or O₃ as the only co-reactant, all 12 processes of Co, Cu, Ni and W really gave oxides, but it gave the metal in 7. It was off by a mean 122 K (23% of the absolute temperature; +89 K with its sign) in 11 lowest reported temperatures of growth, most of all on the nitrides, against 79 K for guessing their median. In 11 temperatures of decomposition, many only bounds and none on Cu or Ni, it was off by 264 K (51%; +264 K), or 135 K (26%; +84 K) with graphite, against 66 K. Those figures count as 650 °C the 2 that didn't grow below that, and the 7 that didn't decompose (1 with graphite)."], "members": [{"member": "NiSi(010)", "note": "None up to 923 K in rev-vdW-DF2. Perhaps lower in r²SCAN+rVV10 and optB88-vdW. With shared crowding, 348 K. At 75 °C in optB88-vdW; 225 °C in RPBE the deposit's ratio of Si to Ni is over an eighth off 1, so some or all of it is another silicide or the metal, though it counts as NiSi. Any metal from the precursor by itself grows at this compound face's rates, though it would soon cover the face, so such growth may be false. The precursor's carbon has no sink in the model's main runs, so any that stays shuts the face, and limits the growth by assumption. A lack of deposition by the precursor alone, or a window's upper end, is therefore no sign that it's stable. Only bare C atoms and chains become graphite, so any other fragments can jam the face, and delay that by over 100 K. Each functional takes free Ni(tmeda)Cl2 at its own lowest spin, with 0 unpaired electrons in rev-vdW-DF2, but 2 in r²SCAN+rVV10 and 2 in RPBE. On the face they all began from rev-vdW-DF2's spin, so one that favours another may bind it too weakly, by up to several tenths of an eV. In rev-vdW-DF2 at 50 to 400 °C a dose converts or removes nearly all of the main solid in the one layer within reach, so with a deeper reach it might go on. Near or below the simulated amounts of Ni*, DFT's layers rebuild the face or react, so their saturation is unsure, and a real face may go on reacting.", "r²SCAN+rVV10": 323.0, "optB88-vdW": 323.0, "RPBE": 448.0}, {"member": "NiSi(111)", "note": "With shared crowding, none. Any metal from the precursor by itself grows at this compound face's rates, though it would soon cover the face, so such growth may be false. The precursor's carbon has no sink in the model's main runs, so any that stays shuts the face, and limits the growth by assumption. A lack of deposition by the precursor alone, or a window's upper end, is therefore no sign that it's stable. In the other limit, if its carbon can also become graphite with no barrier, which may be too easy, the precursor alone first goes on depositing at 650 °C in rev-vdW-DF2. Only bare C atoms and chains become graphite, so any other fragments can jam the face, and delay that by over 100 K. Each functional takes free Ni(tmeda)Cl2 at its own lowest spin, with 0 unpaired electrons in rev-vdW-DF2, but 2 in r²SCAN+rVV10 and 2 in RPBE. On the face they all began from rev-vdW-DF2's spin, so one that favours another may bind it too weakly, by up to several tenths of an eV. At 175 °C in optB88-vdW the cycles don't settle, but swing, and their mean is given. Such swings need the model's uniform layer, and may not be real. In rev-vdW-DF2 at 200 to 400 °C a dose converts or removes nearly all of the main solid in the one layer within reach, so with a deeper reach it might go on.", "rev-vdW-DF2": 473.0, "optB88-vdW": 498.0, "RPBE": 673.0}, {"member": "NiSi₂(111)", "note": "None up to 923 K in RPBE. With shared crowding, 823 K. Any metal from the precursor by itself grows at this compound face's rates, though it would soon cover the face, so such growth may be false. The precursor's carbon has no sink in the model's main runs, so any that stays shuts the face, and limits the growth by assumption. A lack of deposition by the precursor alone, or a window's upper end, is therefore no sign that it's stable. In the other limit, if its carbon can also become graphite with no barrier, which may be too easy, the precursor alone first goes on depositing at 575 °C in rev-vdW-DF2. Only bare C atoms and chains become graphite, so any other fragments can jam the face, and delay that by over 100 K. Each functional takes free Ni(tmeda)Cl2 at its own lowest spin, with 0 unpaired electrons in rev-vdW-DF2, but 2 in r²SCAN+rVV10 and 2 in RPBE. On the face they all began from rev-vdW-DF2's spin, so one that favours another may bind it too weakly, by up to several tenths of an eV. In rev-vdW-DF2 at 375 to 400 °C a dose converts or removes nearly all of the main solid in the one layer within reach, so with a deeper reach it might go on. Near or below the simulated amounts of Ni* and Cl*, DFT's layers rebuild the face or react, so their saturation is unsure, and a real face may go on reacting.", "rev-vdW-DF2": 773.0, "r²SCAN+rVV10": 648.0, "optB88-vdW": 848.0}, {"member": "δ-Ni₂Si(100)", "note": "None up to 923 K in rev-vdW-DF2, r²SCAN+rVV10, optB88-vdW and RPBE. Any metal from the precursor by itself grows at this compound face's rates, though it would soon cover the face, so such growth may be false. The precursor's carbon has no sink in the model's main runs, so any that stays shuts the face, and limits the growth by assumption. A lack of deposition by the precursor alone, or a window's upper end, is therefore no sign that it's stable. In the other limit, if its carbon can also become graphite with no barrier, which may be too easy, the precursor alone first goes on depositing at 350 °C in rev-vdW-DF2. Only bare C atoms and chains become graphite, so any other fragments can jam the face, and delay that by over 100 K. NiCl2 leaves as fast as its vapour pressure in the model allows at 350 to 375 °C in r²SCAN+rVV10. That rate is an upper bound, and the pressure can be several powers of ten off, so any etching, onset or end of growth there is unsure. Each functional takes free Ni(tmeda)Cl2 at its own lowest spin, with 0 unpaired electrons in rev-vdW-DF2, but 2 in r²SCAN+rVV10 and 2 in RPBE. On the face they all began from rev-vdW-DF2's spin, so one that favours another may bind it too weakly, by up to several tenths of an eV. In rev-vdW-DF2 at 50 to 400 °C a dose converts or removes nearly all of the main solid in the one layer within reach, so with a deeper reach it might go on. Near or below the simulated amounts of Si*, DFT's layers rebuild the face or react, so their saturation is unsure, and a real face may go on reacting."}]}, {"quantity": "the lowest temperature at which the precursor by itself goes on depositing its metal, or a carbide, nitride, oxide or phosphide of it, in K", "methods_and_checks": ["Our own mean-field simulations of thermal ALD on one face of the film, every 25 °C from 50 to 650 °C, with rate constants from plane-wave DFT: rev-vdW-DF2's structures and vibrations, and each functional's single points. Doses are 10 Pa of the precursor for 2 s and 100 Pa of each co-reactant for 10 s. optB88-vdW is close kin to rev-vdW-DF2, and RPBE has no dispersion, which can give a molecule a false barrier to landing. The model has only the film's own surface and buries free carbon only where a quantity says so, so it can miss the decomposition that ends a real window. It assumes that by-products never return, so that an uphill cycle can run, that a dose of Si or B limits itself, and that just one layer of a compound film can react in a cycle, and mixes freely. It also assumes that H and a co-reactant's own species don't crowd the precursor's, though in DFT's layers they do. Many windows rest on that, so a note gives rev-vdW-DF2's value with shared crowding where it differs. Each cycle has its own list of steps, whose choice can change a carbon-bearing precursor's growth hundreds of times, and decide whether there is any. A full layer can jam, since a step's products need their whole size in it, which can give a false lack of growth. Growth can be very sensitive to those sizes: making one residue 7% smaller cut one cycle's a hundredfold, and giving fragments that differ only in H their own sizes, in place of one, moved some onsets by over 200 K, in several functionals alike. Growth counts as the film's where it's near its composition, the precursor doesn't go on depositing with its residues, and no one foreign solid stays favoured, with over one atom a nm² of its foreign elements on the face, through all the doses (in unlimited growth, the precursor's) of the last cycle, or of most of the last ones where they swing. One usually is after some dose, so a real film may be impure. Growth doesn't count as self-limited where a longer dose of the precursor, or of a co-reactant with Al or Zn, was found to raise the deposit steeply, to several layers. All four functionals put every checked deposition from a halide, a carbonyl or RuO4 too far uphill, by about half of its enthalpy's mean size, so a lack of growth, or etching, may be false even where they agree. This model missed our pass mark against published processes (70% of each outcome right, and temperatures within 50 K, better than guessing their median and 75% in order). So did an earlier version, whose cases guided its changes. It ran at its own doses, on flat faces, and is fitted to no case, but wasn't built blind to any. Growth counted, self-limited or not, at any temperature that the paper tried, unless one foreign solid stayed favoured. The figures are rev-vdW-DF2's. Its new cases are too few for a pass. Of 6 processes that grew the metal, it grew it in 3, but all of those are just old cases with one more dose. In 6 that grew an oxide or a nitride, it grew no metal, but nothing else either. For 7 precursors, its temperatures of decomposition were a mean 219 K from the published ones (42% of the absolute temperature; +162 K with its sign), or 120 K (23%; +40 K) if their carbon can become graphite, against 85 K for guessing their median. Many of the published ones are only upper bounds, and one is disputed. On the old cases, which are no test of the changes, it grew the metal in 19 of the 24 that did (RPBE in 4, and rev-vdW-DF2 in 2 if every adsorbate crowds every other), and wrongly in 3 of the 11 that didn't. It was off by 78 K (16%; +58 K) in 18 lowest reported temperatures of growth, against 47 K for guessing, and by 267 K (50%; +255 K) in 8 of decomposition, or 126 K (24%; +37 K) with graphite, against 86 K. Temperatures outside 50 to 650 °C count as those ends, and without graphite 9 of the 15 precursors didn't decompose below 650 °C. Most of the processes that grew the metal burn the ligands of Ru, Rh or Ir, and none confirms the model's growth from a chloride, or of a silicide or an aluminide. The model also missed our pass mark on published processes for Co, Cu, Ni, Pt, W and four nitrides, with no silicide or aluminide among them. They were listed beforehand, but the model was then changed after runs on closely related cycles, and a few weren't calculated. In rev-vdW-DF2 it grew the metal in 13 of 15 that did (7 if every adsorbate crowds every other, and 4 in RPBE), though two of those were only a Cu precursor's own decomposition. The count stayed at 13 until more of nitrogen's steps were added, which made it 14, but that came after these results had been seen, so the gain is no test. It grew the metal in just 2 of 12 more that had been set aside as poorer tests. It grew a conducting nitride in 2 of 10 that did, and only from 450 °C. Of 28 that gave an oxide, another nitride or nothing, it wrongly grew the conductor in 11 (4 with that crowding), and nothing in 14. With O₂ or O₃ as the only co-reactant, all 12 processes of Co, Cu, Ni and W really gave oxides, but it gave the metal in 7. It was off by a mean 122 K (23% of the absolute temperature; +89 K with its sign) in 11 lowest reported temperatures of growth, most of all on the nitrides, against 79 K for guessing their median. In 11 temperatures of decomposition, many only bounds and none on Cu or Ni, it was off by 264 K (51%; +264 K), or 135 K (26%; +84 K) with graphite, against 66 K. Those figures count as 650 °C the 2 that didn't grow below that, and the 7 that didn't decompose (1 with graphite)."], "members": [{"member": "NiSi(010)", "note": "Any metal from the precursor by itself grows at this compound face's rates, though it would soon cover the face, so such growth may be false. The precursor's carbon has no sink in the model's main runs, so any that stays shuts the face, and limits the growth by assumption. A lack of deposition by the precursor alone, or a window's upper end, is therefore no sign that it's stable. Only bare C atoms and chains become graphite, so any other fragments can jam the face, and delay that by over 100 K. Each functional takes free Ni(tmeda)Cl2 at its own lowest spin, with 0 unpaired electrons in rev-vdW-DF2, but 2 in r²SCAN+rVV10 and 2 in RPBE. On the face they all began from rev-vdW-DF2's spin, so one that favours another may bind it too weakly, by up to several tenths of an eV. Near or below the simulated amounts of Ni*, DFT's layers rebuild the face or react, so their saturation is unsure, and a real face may go on reacting."}, {"member": "NiSi(111)", "note": "No temperature can be given in r²SCAN+rVV10 and RPBE. With shared crowding, 898 K. Any metal from the precursor by itself grows at this compound face's rates, though it would soon cover the face, so such growth may be false. The precursor's carbon has no sink in the model's main runs, so any that stays shuts the face, and limits the growth by assumption. A lack of deposition by the precursor alone, or a window's upper end, is therefore no sign that it's stable. In the other limit, if its carbon can also become graphite with no barrier, which may be too easy, the precursor alone first goes on depositing at 650 °C in rev-vdW-DF2. Only bare C atoms and chains become graphite, so any other fragments can jam the face, and delay that by over 100 K. Each functional takes free Ni(tmeda)Cl2 at its own lowest spin, with 0 unpaired electrons in rev-vdW-DF2, but 2 in r²SCAN+rVV10 and 2 in RPBE. On the face they all began from rev-vdW-DF2's spin, so one that favours another may bind it too weakly, by up to several tenths of an eV.", "rev-vdW-DF2": 923.0, "optB88-vdW": 873.0}, {"member": "NiSi₂(111)", "note": "With shared crowding, 898 K. Any metal from the precursor by itself grows at this compound face's rates, though it would soon cover the face, so such growth may be false. The precursor's carbon has no sink in the model's main runs, so any that stays shuts the face, and limits the growth by assumption. A lack of deposition by the precursor alone, or a window's upper end, is therefore no sign that it's stable. In the other limit, if its carbon can also become graphite with no barrier, which may be too easy, the precursor alone first goes on depositing at 575 °C in rev-vdW-DF2. Only bare C atoms and chains become graphite, so any other fragments can jam the face, and delay that by over 100 K. Each functional takes free Ni(tmeda)Cl2 at its own lowest spin, with 0 unpaired electrons in rev-vdW-DF2, but 2 in r²SCAN+rVV10 and 2 in RPBE. On the face they all began from rev-vdW-DF2's spin, so one that favours another may bind it too weakly, by up to several tenths of an eV. Near or below the simulated amounts of Ni* and Cl*, DFT's layers rebuild the face or react, so their saturation is unsure, and a real face may go on reacting.", "rev-vdW-DF2": 848.0, "r²SCAN+rVV10": 848.0, "optB88-vdW": 848.0, "RPBE": 723.0}, {"member": "δ-Ni₂Si(100)", "note": "With shared crowding, 673 K. Any metal from the precursor by itself grows at this compound face's rates, though it would soon cover the face, so such growth may be false. The precursor's carbon has no sink in the model's main runs, so any that stays shuts the face, and limits the growth by assumption. A lack of deposition by the precursor alone, or a window's upper end, is therefore no sign that it's stable. In the other limit, if its carbon can also become graphite with no barrier, which may be too easy, the precursor alone first goes on depositing at 350 °C in rev-vdW-DF2. Only bare C atoms and chains become graphite, so any other fragments can jam the face, and delay that by over 100 K. NiCl2 leaves as fast as its vapour pressure in the model allows at 350 to 375 °C in r²SCAN+rVV10. That rate is an upper bound, and the pressure can be several powers of ten off, so any etching, onset or end of growth there is unsure. Each functional takes free Ni(tmeda)Cl2 at its own lowest spin, with 0 unpaired electrons in rev-vdW-DF2, but 2 in r²SCAN+rVV10 and 2 in RPBE. On the face they all began from rev-vdW-DF2's spin, so one that favours another may bind it too weakly, by up to several tenths of an eV.", "rev-vdW-DF2": 623.0, "r²SCAN+rVV10": 723.0, "optB88-vdW": 673.0, "RPBE": 848.0}]}, {"quantity": "the lowest temperature at which one dose of the precursor by itself leaves a C atom a nm² in broken ligands, in K", "methods_and_checks": ["Our own mean-field simulations of thermal ALD on one face of the film, every 25 °C from 50 to 650 °C, with rate constants from plane-wave DFT: rev-vdW-DF2's structures and vibrations, and each functional's single points. Doses are 10 Pa of the precursor for 2 s and 100 Pa of each co-reactant for 10 s. optB88-vdW is close kin to rev-vdW-DF2, and RPBE has no dispersion, which can give a molecule a false barrier to landing. The model has only the film's own surface and buries free carbon only where a quantity says so, so it can miss the decomposition that ends a real window. It assumes that by-products never return, so that an uphill cycle can run, that a dose of Si or B limits itself, and that just one layer of a compound film can react in a cycle, and mixes freely. It also assumes that H and a co-reactant's own species don't crowd the precursor's, though in DFT's layers they do. Many windows rest on that, so a note gives rev-vdW-DF2's value with shared crowding where it differs. Each cycle has its own list of steps, whose choice can change a carbon-bearing precursor's growth hundreds of times, and decide whether there is any. A full layer can jam, since a step's products need their whole size in it, which can give a false lack of growth. Growth can be very sensitive to those sizes: making one residue 7% smaller cut one cycle's a hundredfold, and giving fragments that differ only in H their own sizes, in place of one, moved some onsets by over 200 K, in several functionals alike. Growth counts as the film's where it's near its composition, the precursor doesn't go on depositing with its residues, and no one foreign solid stays favoured, with over one atom a nm² of its foreign elements on the face, through all the doses (in unlimited growth, the precursor's) of the last cycle, or of most of the last ones where they swing. One usually is after some dose, so a real film may be impure. Growth doesn't count as self-limited where a longer dose of the precursor, or of a co-reactant with Al or Zn, was found to raise the deposit steeply, to several layers. All four functionals put every checked deposition from a halide, a carbonyl or RuO4 too far uphill, by about half of its enthalpy's mean size, so a lack of growth, or etching, may be false even where they agree. This model missed our pass mark against published processes (70% of each outcome right, and temperatures within 50 K, better than guessing their median and 75% in order). So did an earlier version, whose cases guided its changes. It ran at its own doses, on flat faces, and is fitted to no case, but wasn't built blind to any. Growth counted, self-limited or not, at any temperature that the paper tried, unless one foreign solid stayed favoured. The figures are rev-vdW-DF2's. Its new cases are too few for a pass. Of 6 processes that grew the metal, it grew it in 3, but all of those are just old cases with one more dose. In 6 that grew an oxide or a nitride, it grew no metal, but nothing else either. For 7 precursors, its temperatures of decomposition were a mean 219 K from the published ones (42% of the absolute temperature; +162 K with its sign), or 120 K (23%; +40 K) if their carbon can become graphite, against 85 K for guessing their median. Many of the published ones are only upper bounds, and one is disputed. On the old cases, which are no test of the changes, it grew the metal in 19 of the 24 that did (RPBE in 4, and rev-vdW-DF2 in 2 if every adsorbate crowds every other), and wrongly in 3 of the 11 that didn't. It was off by 78 K (16%; +58 K) in 18 lowest reported temperatures of growth, against 47 K for guessing, and by 267 K (50%; +255 K) in 8 of decomposition, or 126 K (24%; +37 K) with graphite, against 86 K. Temperatures outside 50 to 650 °C count as those ends, and without graphite 9 of the 15 precursors didn't decompose below 650 °C. Most of the processes that grew the metal burn the ligands of Ru, Rh or Ir, and none confirms the model's growth from a chloride, or of a silicide or an aluminide. The model also missed our pass mark on published processes for Co, Cu, Ni, Pt, W and four nitrides, with no silicide or aluminide among them. They were listed beforehand, but the model was then changed after runs on closely related cycles, and a few weren't calculated. In rev-vdW-DF2 it grew the metal in 13 of 15 that did (7 if every adsorbate crowds every other, and 4 in RPBE), though two of those were only a Cu precursor's own decomposition. The count stayed at 13 until more of nitrogen's steps were added, which made it 14, but that came after these results had been seen, so the gain is no test. It grew the metal in just 2 of 12 more that had been set aside as poorer tests. It grew a conducting nitride in 2 of 10 that did, and only from 450 °C. Of 28 that gave an oxide, another nitride or nothing, it wrongly grew the conductor in 11 (4 with that crowding), and nothing in 14. With O₂ or O₃ as the only co-reactant, all 12 processes of Co, Cu, Ni and W really gave oxides, but it gave the metal in 7. It was off by a mean 122 K (23% of the absolute temperature; +89 K with its sign) in 11 lowest reported temperatures of growth, most of all on the nitrides, against 79 K for guessing their median. In 11 temperatures of decomposition, many only bounds and none on Cu or Ni, it was off by 264 K (51%; +264 K), or 135 K (26%; +84 K) with graphite, against 66 K. Those figures count as 650 °C the 2 that didn't grow below that, and the 7 that didn't decompose (1 with graphite)."], "members": [{"member": "NiSi(010)", "note": "None up to 923 K in rev-vdW-DF2 and RPBE. Any metal from the precursor by itself grows at this compound face's rates, though it would soon cover the face, so such growth may be false. The precursor's carbon has no sink in the model's main runs, so any that stays shuts the face, and limits the growth by assumption. A lack of deposition by the precursor alone, or a window's upper end, is therefore no sign that it's stable. Only bare C atoms and chains become graphite, so any other fragments can jam the face, and delay that by over 100 K. Each functional takes free Ni(tmeda)Cl2 at its own lowest spin, with 0 unpaired electrons in rev-vdW-DF2, but 2 in r²SCAN+rVV10 and 2 in RPBE. On the face they all began from rev-vdW-DF2's spin, so one that favours another may bind it too weakly, by up to several tenths of an eV. Near or below the simulated amounts of Ni*, DFT's layers rebuild the face or react, so their saturation is unsure, and a real face may go on reacting.", "optB88-vdW": 723.0}, {"member": "NiSi(111)", "note": "None up to 923 K in rev-vdW-DF2, r²SCAN+rVV10, optB88-vdW and RPBE. Any metal from the precursor by itself grows at this compound face's rates, though it would soon cover the face, so such growth may be false. The precursor's carbon has no sink in the model's main runs, so any that stays shuts the face, and limits the growth by assumption. A lack of deposition by the precursor alone, or a window's upper end, is therefore no sign that it's stable. In the other limit, if its carbon can also become graphite with no barrier, which may be too easy, the precursor alone first goes on depositing at 650 °C in rev-vdW-DF2. Only bare C atoms and chains become graphite, so any other fragments can jam the face, and delay that by over 100 K. Each functional takes free Ni(tmeda)Cl2 at its own lowest spin, with 0 unpaired electrons in rev-vdW-DF2, but 2 in r²SCAN+rVV10 and 2 in RPBE. On the face they all began from rev-vdW-DF2's spin, so one that favours another may bind it too weakly, by up to several tenths of an eV."}, {"member": "NiSi₂(111)", "note": "None up to 923 K in rev-vdW-DF2, r²SCAN+rVV10 and optB88-vdW. Any metal from the precursor by itself grows at this compound face's rates, though it would soon cover the face, so such growth may be false. The precursor's carbon has no sink in the model's main runs, so any that stays shuts the face, and limits the growth by assumption. A lack of deposition by the precursor alone, or a window's upper end, is therefore no sign that it's stable. In the other limit, if its carbon can also become graphite with no barrier, which may be too easy, the precursor alone first goes on depositing at 575 °C in rev-vdW-DF2. Only bare C atoms and chains become graphite, so any other fragments can jam the face, and delay that by over 100 K. Each functional takes free Ni(tmeda)Cl2 at its own lowest spin, with 0 unpaired electrons in rev-vdW-DF2, but 2 in r²SCAN+rVV10 and 2 in RPBE. On the face they all began from rev-vdW-DF2's spin, so one that favours another may bind it too weakly, by up to several tenths of an eV. Near or below the simulated amounts of Ni* and Cl*, DFT's layers rebuild the face or react, so their saturation is unsure, and a real face may go on reacting.", "RPBE": 923.0}, {"member": "δ-Ni₂Si(100)", "note": "None up to 923 K in RPBE. Any metal from the precursor by itself grows at this compound face's rates, though it would soon cover the face, so such growth may be false. The precursor's carbon has no sink in the model's main runs, so any that stays shuts the face, and limits the growth by assumption. A lack of deposition by the precursor alone, or a window's upper end, is therefore no sign that it's stable. In the other limit, if its carbon can also become graphite with no barrier, which may be too easy, the precursor alone first goes on depositing at 350 °C in rev-vdW-DF2. Only bare C atoms and chains become graphite, so any other fragments can jam the face, and delay that by over 100 K. NiCl2 leaves as fast as its vapour pressure in the model allows at 350 to 375 °C in r²SCAN+rVV10. That rate is an upper bound, and the pressure can be several powers of ten off, so any etching, onset or end of growth there is unsure. Each functional takes free Ni(tmeda)Cl2 at its own lowest spin, with 0 unpaired electrons in rev-vdW-DF2, but 2 in r²SCAN+rVV10 and 2 in RPBE. On the face they all began from rev-vdW-DF2's spin, so one that favours another may bind it too weakly, by up to several tenths of an eV.", "r²SCAN+rVV10": 598.0, "optB88-vdW": 648.0}]}, {"quantity": "the lowest temperature at which the precursor by itself goes on depositing if its carbon can also become graphite with no barrier, in K", "methods_and_checks": ["Our own mean-field simulations of thermal ALD on one face of the film, every 25 °C from 50 to 650 °C, with rate constants from plane-wave DFT: rev-vdW-DF2's structures and vibrations, and each functional's single points. Doses are 10 Pa of the precursor for 2 s and 100 Pa of each co-reactant for 10 s. optB88-vdW is close kin to rev-vdW-DF2, and RPBE has no dispersion, which can give a molecule a false barrier to landing. The model has only the film's own surface and buries free carbon only where a quantity says so, so it can miss the decomposition that ends a real window. It assumes that by-products never return, so that an uphill cycle can run, that a dose of Si or B limits itself, and that just one layer of a compound film can react in a cycle, and mixes freely. It also assumes that H and a co-reactant's own species don't crowd the precursor's, though in DFT's layers they do. Many windows rest on that, so a note gives rev-vdW-DF2's value with shared crowding where it differs. Each cycle has its own list of steps, whose choice can change a carbon-bearing precursor's growth hundreds of times, and decide whether there is any. A full layer can jam, since a step's products need their whole size in it, which can give a false lack of growth. Growth can be very sensitive to those sizes: making one residue 7% smaller cut one cycle's a hundredfold, and giving fragments that differ only in H their own sizes, in place of one, moved some onsets by over 200 K, in several functionals alike. Growth counts as the film's where it's near its composition, the precursor doesn't go on depositing with its residues, and no one foreign solid stays favoured, with over one atom a nm² of its foreign elements on the face, through all the doses (in unlimited growth, the precursor's) of the last cycle, or of most of the last ones where they swing. One usually is after some dose, so a real film may be impure. Growth doesn't count as self-limited where a longer dose of the precursor, or of a co-reactant with Al or Zn, was found to raise the deposit steeply, to several layers. All four functionals put every checked deposition from a halide, a carbonyl or RuO4 too far uphill, by about half of its enthalpy's mean size, so a lack of growth, or etching, may be false even where they agree. This model missed our pass mark against published processes (70% of each outcome right, and temperatures within 50 K, better than guessing their median and 75% in order). So did an earlier version, whose cases guided its changes. It ran at its own doses, on flat faces, and is fitted to no case, but wasn't built blind to any. Growth counted, self-limited or not, at any temperature that the paper tried, unless one foreign solid stayed favoured. The figures are rev-vdW-DF2's. Its new cases are too few for a pass. Of 6 processes that grew the metal, it grew it in 3, but all of those are just old cases with one more dose. In 6 that grew an oxide or a nitride, it grew no metal, but nothing else either. For 7 precursors, its temperatures of decomposition were a mean 219 K from the published ones (42% of the absolute temperature; +162 K with its sign), or 120 K (23%; +40 K) if their carbon can become graphite, against 85 K for guessing their median. Many of the published ones are only upper bounds, and one is disputed. On the old cases, which are no test of the changes, it grew the metal in 19 of the 24 that did (RPBE in 4, and rev-vdW-DF2 in 2 if every adsorbate crowds every other), and wrongly in 3 of the 11 that didn't. It was off by 78 K (16%; +58 K) in 18 lowest reported temperatures of growth, against 47 K for guessing, and by 267 K (50%; +255 K) in 8 of decomposition, or 126 K (24%; +37 K) with graphite, against 86 K. Temperatures outside 50 to 650 °C count as those ends, and without graphite 9 of the 15 precursors didn't decompose below 650 °C. Most of the processes that grew the metal burn the ligands of Ru, Rh or Ir, and none confirms the model's growth from a chloride, or of a silicide or an aluminide. The model also missed our pass mark on published processes for Co, Cu, Ni, Pt, W and four nitrides, with no silicide or aluminide among them. They were listed beforehand, but the model was then changed after runs on closely related cycles, and a few weren't calculated. In rev-vdW-DF2 it grew the metal in 13 of 15 that did (7 if every adsorbate crowds every other, and 4 in RPBE), though two of those were only a Cu precursor's own decomposition. The count stayed at 13 until more of nitrogen's steps were added, which made it 14, but that came after these results had been seen, so the gain is no test. It grew the metal in just 2 of 12 more that had been set aside as poorer tests. It grew a conducting nitride in 2 of 10 that did, and only from 450 °C. Of 28 that gave an oxide, another nitride or nothing, it wrongly grew the conductor in 11 (4 with that crowding), and nothing in 14. With O₂ or O₃ as the only co-reactant, all 12 processes of Co, Cu, Ni and W really gave oxides, but it gave the metal in 7. It was off by a mean 122 K (23% of the absolute temperature; +89 K with its sign) in 11 lowest reported temperatures of growth, most of all on the nitrides, against 79 K for guessing their median. In 11 temperatures of decomposition, many only bounds and none on Cu or Ni, it was off by 264 K (51%; +264 K), or 135 K (26%; +84 K) with graphite, against 66 K. Those figures count as 650 °C the 2 that didn't grow below that, and the 7 that didn't decompose (1 with graphite)."], "members": [{"member": "NiSi(010)", "note": "Any metal from the precursor by itself grows at this compound face's rates, though it would soon cover the face, so such growth may be false. The precursor's carbon has no sink in the model's main runs, so any that stays shuts the face, and limits the growth by assumption. A lack of deposition by the precursor alone, or a window's upper end, is therefore no sign that it's stable. Only bare C atoms and chains become graphite, so any other fragments can jam the face, and delay that by over 100 K. Each functional takes free Ni(tmeda)Cl2 at its own lowest spin, with 0 unpaired electrons in rev-vdW-DF2, but 2 in r²SCAN+rVV10 and 2 in RPBE. On the face they all began from rev-vdW-DF2's spin, so one that favours another may bind it too weakly, by up to several tenths of an eV. Near or below the simulated amounts of Ni*, DFT's layers rebuild the face or react, so their saturation is unsure, and a real face may go on reacting."}, {"member": "NiSi(111)", "note": "No temperature can be given in r²SCAN+rVV10. With shared crowding, 898 K. Any metal from the precursor by itself grows at this compound face's rates, though it would soon cover the face, so such growth may be false. The precursor's carbon has no sink in the model's main runs, so any that stays shuts the face, and limits the growth by assumption. A lack of deposition by the precursor alone, or a window's upper end, is therefore no sign that it's stable. In the other limit, if its carbon can also become graphite with no barrier, which may be too easy, the precursor alone first goes on depositing at 650 °C in rev-vdW-DF2. Only bare C atoms and chains become graphite, so any other fragments can jam the face, and delay that by over 100 K. Each functional takes free Ni(tmeda)Cl2 at its own lowest spin, with 0 unpaired electrons in rev-vdW-DF2, but 2 in r²SCAN+rVV10 and 2 in RPBE. On the face they all began from rev-vdW-DF2's spin, so one that favours another may bind it too weakly, by up to several tenths of an eV.", "rev-vdW-DF2": 923.0, "optB88-vdW": 898.0, "RPBE": 848.0}, {"member": "NiSi₂(111)", "note": "With shared crowding, 898 K. Any metal from the precursor by itself grows at this compound face's rates, though it would soon cover the face, so such growth may be false. The precursor's carbon has no sink in the model's main runs, so any that stays shuts the face, and limits the growth by assumption. A lack of deposition by the precursor alone, or a window's upper end, is therefore no sign that it's stable. In the other limit, if its carbon can also become graphite with no barrier, which may be too easy, the precursor alone first goes on depositing at 575 °C in rev-vdW-DF2. Only bare C atoms and chains become graphite, so any other fragments can jam the face, and delay that by over 100 K. Each functional takes free Ni(tmeda)Cl2 at its own lowest spin, with 0 unpaired electrons in rev-vdW-DF2, but 2 in r²SCAN+rVV10 and 2 in RPBE. On the face they all began from rev-vdW-DF2's spin, so one that favours another may bind it too weakly, by up to several tenths of an eV. Near or below the simulated amounts of Ni* and Cl*, DFT's layers rebuild the face or react, so their saturation is unsure, and a real face may go on reacting.", "rev-vdW-DF2": 848.0, "r²SCAN+rVV10": 848.0, "optB88-vdW": 848.0, "RPBE": 723.0}, {"member": "δ-Ni₂Si(100)", "note": "With shared crowding, 673 K. Any metal from the precursor by itself grows at this compound face's rates, though it would soon cover the face, so such growth may be false. The precursor's carbon has no sink in the model's main runs, so any that stays shuts the face, and limits the growth by assumption. A lack of deposition by the precursor alone, or a window's upper end, is therefore no sign that it's stable. In the other limit, if its carbon can also become graphite with no barrier, which may be too easy, the precursor alone first goes on depositing at 350 °C in rev-vdW-DF2. Only bare C atoms and chains become graphite, so any other fragments can jam the face, and delay that by over 100 K. NiCl2 leaves as fast as its vapour pressure in the model allows at 350 to 375 °C in r²SCAN+rVV10. That rate is an upper bound, and the pressure can be several powers of ten off, so any etching, onset or end of growth there is unsure. Each functional takes free Ni(tmeda)Cl2 at its own lowest spin, with 0 unpaired electrons in rev-vdW-DF2, but 2 in r²SCAN+rVV10 and 2 in RPBE. On the face they all began from rev-vdW-DF2's spin, so one that favours another may bind it too weakly, by up to several tenths of an eV.", "rev-vdW-DF2": 623.0, "r²SCAN+rVV10": 723.0, "optB88-vdW": 673.0, "RPBE": 848.0}]}, {"quantity": "the width of the film's window of self-limited growth up to 400 °C, in K (25 for each temperature in it)", "methods_and_checks": ["Our own mean-field simulations of thermal ALD on one face of the film, every 25 °C from 50 to 650 °C, with rate constants from plane-wave DFT: rev-vdW-DF2's structures and vibrations, and each functional's single points. Doses are 10 Pa of the precursor for 2 s and 100 Pa of each co-reactant for 10 s. optB88-vdW is close kin to rev-vdW-DF2, and RPBE has no dispersion, which can give a molecule a false barrier to landing. The model has only the film's own surface and buries free carbon only where a quantity says so, so it can miss the decomposition that ends a real window. It assumes that by-products never return, so that an uphill cycle can run, that a dose of Si or B limits itself, and that just one layer of a compound film can react in a cycle, and mixes freely. It also assumes that H and a co-reactant's own species don't crowd the precursor's, though in DFT's layers they do. Many windows rest on that, so a note gives rev-vdW-DF2's value with shared crowding where it differs. Each cycle has its own list of steps, whose choice can change a carbon-bearing precursor's growth hundreds of times, and decide whether there is any. A full layer can jam, since a step's products need their whole size in it, which can give a false lack of growth. Growth can be very sensitive to those sizes: making one residue 7% smaller cut one cycle's a hundredfold, and giving fragments that differ only in H their own sizes, in place of one, moved some onsets by over 200 K, in several functionals alike. Growth counts as the film's where it's near its composition, the precursor doesn't go on depositing with its residues, and no one foreign solid stays favoured, with over one atom a nm² of its foreign elements on the face, through all the doses (in unlimited growth, the precursor's) of the last cycle, or of most of the last ones where they swing. One usually is after some dose, so a real film may be impure. Growth doesn't count as self-limited where a longer dose of the precursor, or of a co-reactant with Al or Zn, was found to raise the deposit steeply, to several layers. All four functionals put every checked deposition from a halide, a carbonyl or RuO4 too far uphill, by about half of its enthalpy's mean size, so a lack of growth, or etching, may be false even where they agree. This model missed our pass mark against published processes (70% of each outcome right, and temperatures within 50 K, better than guessing their median and 75% in order). So did an earlier version, whose cases guided its changes. It ran at its own doses, on flat faces, and is fitted to no case, but wasn't built blind to any. Growth counted, self-limited or not, at any temperature that the paper tried, unless one foreign solid stayed favoured. The figures are rev-vdW-DF2's. Its new cases are too few for a pass. Of 6 processes that grew the metal, it grew it in 3, but all of those are just old cases with one more dose. In 6 that grew an oxide or a nitride, it grew no metal, but nothing else either. For 7 precursors, its temperatures of decomposition were a mean 219 K from the published ones (42% of the absolute temperature; +162 K with its sign), or 120 K (23%; +40 K) if their carbon can become graphite, against 85 K for guessing their median. Many of the published ones are only upper bounds, and one is disputed. On the old cases, which are no test of the changes, it grew the metal in 19 of the 24 that did (RPBE in 4, and rev-vdW-DF2 in 2 if every adsorbate crowds every other), and wrongly in 3 of the 11 that didn't. It was off by 78 K (16%; +58 K) in 18 lowest reported temperatures of growth, against 47 K for guessing, and by 267 K (50%; +255 K) in 8 of decomposition, or 126 K (24%; +37 K) with graphite, against 86 K. Temperatures outside 50 to 650 °C count as those ends, and without graphite 9 of the 15 precursors didn't decompose below 650 °C. Most of the processes that grew the metal burn the ligands of Ru, Rh or Ir, and none confirms the model's growth from a chloride, or of a silicide or an aluminide. The model also missed our pass mark on published processes for Co, Cu, Ni, Pt, W and four nitrides, with no silicide or aluminide among them. They were listed beforehand, but the model was then changed after runs on closely related cycles, and a few weren't calculated. In rev-vdW-DF2 it grew the metal in 13 of 15 that did (7 if every adsorbate crowds every other, and 4 in RPBE), though two of those were only a Cu precursor's own decomposition. The count stayed at 13 until more of nitrogen's steps were added, which made it 14, but that came after these results had been seen, so the gain is no test. It grew the metal in just 2 of 12 more that had been set aside as poorer tests. It grew a conducting nitride in 2 of 10 that did, and only from 450 °C. Of 28 that gave an oxide, another nitride or nothing, it wrongly grew the conductor in 11 (4 with that crowding), and nothing in 14. With O₂ or O₃ as the only co-reactant, all 12 processes of Co, Cu, Ni and W really gave oxides, but it gave the metal in 7. It was off by a mean 122 K (23% of the absolute temperature; +89 K with its sign) in 11 lowest reported temperatures of growth, most of all on the nitrides, against 79 K for guessing their median. In 11 temperatures of decomposition, many only bounds and none on Cu or Ni, it was off by 264 K (51%; +264 K), or 135 K (26%; +84 K) with graphite, against 66 K. Those figures count as 650 °C the 2 that didn't grow below that, and the 7 that didn't decompose (1 with graphite)."], "members": [{"member": "NiSi(010)", "note": "With shared crowding, 25 K. At 75 °C in optB88-vdW; 225 °C in RPBE the deposit's ratio of Si to Ni is over an eighth off 1, so some or all of it is another silicide or the metal, though it counts as NiSi. Any metal from the precursor by itself grows at this compound face's rates, though it would soon cover the face, so such growth may be false. The precursor's carbon has no sink in the model's main runs, so any that stays shuts the face, and limits the growth by assumption. A lack of deposition by the precursor alone, or a window's upper end, is therefore no sign that it's stable. Only bare C atoms and chains become graphite, so any other fragments can jam the face, and delay that by over 100 K. Each functional takes free Ni(tmeda)Cl2 at its own lowest spin, with 0 unpaired electrons in rev-vdW-DF2, but 2 in r²SCAN+rVV10 and 2 in RPBE. On the face they all began from rev-vdW-DF2's spin, so one that favours another may bind it too weakly, by up to several tenths of an eV. In rev-vdW-DF2 at 50 to 400 °C a dose converts or removes nearly all of the main solid in the one layer within reach, so with a deeper reach it might go on. Near or below the simulated amounts of Ni*, DFT's layers rebuild the face or react, so their saturation is unsure, and a real face may go on reacting.", "rev-vdW-DF2": 0.0, "r²SCAN+rVV10": 25.0, "optB88-vdW": 50.0, "RPBE": 75.0}, {"member": "NiSi(111)", "note": "With shared crowding, 0 K. Any metal from the precursor by itself grows at this compound face's rates, though it would soon cover the face, so such growth may be false. The precursor's carbon has no sink in the model's main runs, so any that stays shuts the face, and limits the growth by assumption. A lack of deposition by the precursor alone, or a window's upper end, is therefore no sign that it's stable. In the other limit, if its carbon can also become graphite with no barrier, which may be too easy, the precursor alone first goes on depositing at 650 °C in rev-vdW-DF2. Only bare C atoms and chains become graphite, so any other fragments can jam the face, and delay that by over 100 K. Each functional takes free Ni(tmeda)Cl2 at its own lowest spin, with 0 unpaired electrons in rev-vdW-DF2, but 2 in r²SCAN+rVV10 and 2 in RPBE. On the face they all began from rev-vdW-DF2's spin, so one that favours another may bind it too weakly, by up to several tenths of an eV. At 175 °C in optB88-vdW the cycles don't settle, but swing, and their mean is given. Such swings need the model's uniform layer, and may not be real. In rev-vdW-DF2 at 200 to 400 °C a dose converts or removes nearly all of the main solid in the one layer within reach, so with a deeper reach it might go on.", "rev-vdW-DF2": 50.0, "r²SCAN+rVV10": 50.0, "optB88-vdW": 50.0, "RPBE": 25.0}, {"member": "NiSi₂(111)", "note": "Any metal from the precursor by itself grows at this compound face's rates, though it would soon cover the face, so such growth may be false. The precursor's carbon has no sink in the model's main runs, so any that stays shuts the face, and limits the growth by assumption. A lack of deposition by the precursor alone, or a window's upper end, is therefore no sign that it's stable. In the other limit, if its carbon can also become graphite with no barrier, which may be too easy, the precursor alone first goes on depositing at 575 °C in rev-vdW-DF2. Only bare C atoms and chains become graphite, so any other fragments can jam the face, and delay that by over 100 K. Each functional takes free Ni(tmeda)Cl2 at its own lowest spin, with 0 unpaired electrons in rev-vdW-DF2, but 2 in r²SCAN+rVV10 and 2 in RPBE. On the face they all began from rev-vdW-DF2's spin, so one that favours another may bind it too weakly, by up to several tenths of an eV. In rev-vdW-DF2 at 375 to 400 °C a dose converts or removes nearly all of the main solid in the one layer within reach, so with a deeper reach it might go on. Near or below the simulated amounts of Ni* and Cl*, DFT's layers rebuild the face or react, so their saturation is unsure, and a real face may go on reacting.", "rev-vdW-DF2": 0.0, "r²SCAN+rVV10": 50.0, "optB88-vdW": 0.0, "RPBE": 0.0}, {"member": "δ-Ni₂Si(100)", "note": "Any metal from the precursor by itself grows at this compound face's rates, though it would soon cover the face, so such growth may be false. The precursor's carbon has no sink in the model's main runs, so any that stays shuts the face, and limits the growth by assumption. A lack of deposition by the precursor alone, or a window's upper end, is therefore no sign that it's stable. In the other limit, if its carbon can also become graphite with no barrier, which may be too easy, the precursor alone first goes on depositing at 350 °C in rev-vdW-DF2. Only bare C atoms and chains become graphite, so any other fragments can jam the face, and delay that by over 100 K. NiCl2 leaves as fast as its vapour pressure in the model allows at 350 to 375 °C in r²SCAN+rVV10. That rate is an upper bound, and the pressure can be several powers of ten off, so any etching, onset or end of growth there is unsure. Each functional takes free Ni(tmeda)Cl2 at its own lowest spin, with 0 unpaired electrons in rev-vdW-DF2, but 2 in r²SCAN+rVV10 and 2 in RPBE. On the face they all began from rev-vdW-DF2's spin, so one that favours another may bind it too weakly, by up to several tenths of an eV. In rev-vdW-DF2 at 50 to 400 °C a dose converts or removes nearly all of the main solid in the one layer within reach, so with a deeper reach it might go on. Near or below the simulated amounts of Si*, DFT's layers rebuild the face or react, so their saturation is unsure, and a real face may go on reacting.", "rev-vdW-DF2": 0.0, "r²SCAN+rVV10": 0.0, "optB88-vdW": 0.0, "RPBE": 0.0}], "agreement": {"margin": 25.0, "all methods but RPBE": {"on_each_member's_sign": {"agree": 1, "disagree": 0, "too_close_to_tell": 3}, "on_each_pair's_order": {"agree": 1, "disagree": 0, "too_close_to_tell": 5}}, "all methods": {"on_each_member's_sign": {"agree": 0, "disagree": 0, "too_close_to_tell": 4}, "on_each_pair's_order": {"agree": 0, "disagree": 1, "too_close_to_tell": 5}}, "r²SCAN+rVV10 against rev-vdW-DF2": {"on_each_member's_sign": {"agree": 1, "disagree": 0, "too_close_to_tell": 3}, "on_each_pair's_order": {"agree": 1, "disagree": 0, "too_close_to_tell": 5}, "mean_difference": 18.8, "mean_absolute_difference_as_percent_of_the_mean_size": null, "mean_absolute_difference_in_changes_between_members_as_percent_of_their_mean_size": null}, "optB88-vdW against rev-vdW-DF2": {"on_each_member's_sign": {"agree": 1, "disagree": 0, "too_close_to_tell": 3}, "on_each_pair's_order": {"agree": 2, "disagree": 0, "too_close_to_tell": 4}, "mean_difference": 12.5, "mean_absolute_difference_as_percent_of_the_mean_size": null, "mean_absolute_difference_in_changes_between_members_as_percent_of_their_mean_size": null}, "RPBE against rev-vdW-DF2": {"on_each_member's_sign": {"agree": 0, "disagree": 0, "too_close_to_tell": 4}, "on_each_pair's_order": {"agree": 0, "disagree": 1, "too_close_to_tell": 5}, "mean_difference": 12.5, "mean_absolute_difference_as_percent_of_the_mean_size": null, "mean_absolute_difference_in_changes_between_members_as_percent_of_their_mean_size": null}}}]}